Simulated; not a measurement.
{"formula": "Fr3Be2F8", "space_group": "R-3m", "property": "magnetic ordering temperature, exchange couplings and magnons", "method": {"name": "r²SCAN linear response, with a classical Monte Carlo", "program": "The DFT code and UppASD 6.0.2"}, "notes": ["These values belong to the calculated collinear order, which may well not be the real one, and another order would have others.", "The spins are turned slightly, with all the electrons free to relax, and the energy is mapped on E = −Σ J e·e over pairs of unit vectors, so a positive J favours parallel spins.", "The Curie–Weiss temperature is much rougher than an ordering temperature, and can have the wrong sign where couplings compete.", "A coupling's neighbours are the number of such pairs that an atom of its first site has, on average.", "An element's sites are numbered as they come in the structure.", "The values leave out spin–orbit coupling.", "The remaining notes are on the crystal's structure and ground state.", "Nearly all the compounds of Fr from which the hull is built are copies of like elements' compounds, so a missing competing phase is likelier than usual.", "Without a U, r²SCAN can turn an insulating oxide or halide with moments into a metal.", "r²SCAN can give a metal moments that are too large, or that the real one lacks, and can choose the wrong order."], "caution": "Some of these results are doubtful; see the notes after them.", "values": {"curie_temperature_K": 39, "mean_field_temperature_K": 74, "curie_weiss_temperature_K": 74, "model_keeps_the_order": true, "magnon_bandwidth_meV": 550, "spin_wave_stiffness_meV_Å2": 365, "exchange_stiffness_pJ_per_m": 0.58, "mean_spins_with_what_they_induce_μB": {"F1": 0.16, "F2": 0.11}, "chief_couplings": [{"pair": "F1–F2", "distance_Å": 2.52, "neighbours": 3, "J_meV": 7.64}, {"pair": "F1–F2", "distance_Å": 3.97, "neighbours": 6, "J_meV": -0.22}, {"pair": "F2–F2", "distance_Å": 2.55, "neighbours": 2, "J_meV": 1.2}, {"pair": "F2–F2", "distance_Å": 3.46, "neighbours": 2, "J_meV": 0.23}, {"pair": "F2–F2", "distance_Å": 3.59, "neighbours": 2, "J_meV": 0.57}, {"pair": "F2–F2", "distance_Å": 4.99, "neighbours": 2, "J_meV": 0.57}, {"pair": "F2–F2", "distance_Å": 4.99, "neighbours": 2, "J_meV": 0.0}, {"pair": "F2–F2", "distance_Å": 6.16, "neighbours": 1, "J_meV": 2.06}, {"pair": "F1–F1", "distance_Å": 3.57, "neighbours": 3, "J_meV": 0.99}]}, "structure": {"cell": {"a": 6.14, "c": 23.032}, "sites": [["Fr", "3a", 0, 0, 0], ["Fr", "6c", 0, 0, 0.2093], ["Be", "6c", 0, 0, 0.4103], ["F", "6c", 0, 0, 0.3433], ["F", "18h", 0.1382, 0.8618, 0.5679]], "relaxed_in": "r²SCAN", "starting_structure": "a guess, made by putting other elements into another crystal's structure, with its cell estimated from like compounds, by learned potentials and a fit to DFT's volumes"}, "ground_state": {"method": "r²SCAN", "program": "dft", "energy_above_hull_meV_per_atom": 46, "magnetic_order": "ferromagnetic", "kind_of_order_is_decided_in_this_method": false}, "notes_on_the_results": {"notes": ["No d or f shell in it has a moment of over 0.25 μB, so the model takes the atoms with the largest moments for its spins. Such moments needn't act as rigid spins, so its temperatures may be far off.", "An oxide or a halide without a gap is often a false metal, whose couplings can be far from the real crystal's.", "In this calculation it is a metal.", "All of one atom's couplings add up to: F1 +25.7, F2 +15.9 meV. The model fades them out between 12 and 24 Å, and each sum is of the faded ones, though the chief couplings are given whole.", "In the model this order is stable against every small turn, so no spiral, canting or other order lies lower.", "Moments this small change their size as they turn, which the model leaves out, so the temperatures may be wrong by a factor of two or more.", "The magnons are from linear spin-wave theory without anisotropy. The higher magnons would be broadened by the electrons' spin flips. The model holds these small moments at a fixed size, so its magnons may be far off.", "The response is on a k-mesh of 432 points, with a smearing of 0.1 eV.", "A metal's distant couplings converge slowly. In our test on 142 metals of up to 16 atoms, by the force theorem, a k-mesh 1.5 times as fine, with the couplings faded out by 36 Å, changed the mean-field temperature by a median 1%. It changed those stiffnesses and magnon speeds that we would give as values by a median 3%, and one in ten by over 14%, and it reversed the order's stability against small turns in 9 of the metals.", "The remaining notes are on the crystal's structure and ground state.", "The magnetic order is undecided, since a rougher run with opposed spins, which are slight within the atomic spheres, ended near or below parallel spins and wasn't followed up."]}, "run_times": {"this_property": ["r²SCAN single point (13 atoms, 108 k-points, spin-polarised, light settings): 26 s on 4 vCPUs (Intel Xeon).", "r²SCAN single point with exchange couplings (13 atoms, 432 k-points, spin-polarised): 12 min on 8 vCPUs (Intel Xeon).", "UppASD, classical Heisenberg Monte Carlo temperature scan with the model's ground state and spin waves (8 spins and 7,411 couplings per cell, supercells of some thousands of spins): 4.0 min on 2 vCPUs (AMD EPYC).", "Together these used 1.7 vCPU-hours."]}}